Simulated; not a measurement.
{"formula": "Y2CuN", "space_group": "Cmcm", "property": "plasma frequency and Fermi velocity", "method": {"name": "r²SCAN", "program": "The DFT code and BoltzTraP2 26.3.1", "known_error": "In our tests on 28 metals, its plasma frequencies missed the measured ones by 13% in the median and were mostly too high, most of all in the magnets Fe and FeSn, at 1.7 and 2.6 times the measured."}, "notes": ["BoltzTraP2 interpolated the bands from 265 irreducible k-points. The sums over the Fermi surface are at 300 K, without spin–orbit coupling. The plasma frequency is Drude's, unscreened. All electrons are taken to have one mean free path λ, which isn't calculated. Correlations that make electrons heavier are left out.", "These are the figures of the magnetic order that is given, and can change much with that order."], "caution": "The crystal's structure or ground state is in some doubt; see the notes after the results.", "structure": {"cell": {"a": 3.509, "b": 16.967, "c": 4.822}, "sites": [["Y", "4c", 0, 0.0911, 0.25], ["Y", "4c", 0, 0.2939, 0.25], ["Cu", "4c", 0, 0.4639, 0.25], ["N", "4c", 0, 0.698, 0.25]], "relaxed_in": "r²SCAN", "starting_structure": "a guess, made by putting other elements into a known structure and scaling its cell"}, "values": {"plasma_frequency_eV": 2.5, "rms_fermi_velocity_1e5_m_per_s": 3.09, "resistivity_times_mean_free_path_1e-16_ohm_m2": 27.5, "lowest_plasma_frequency_eV": 1.74, "highest_plasma_frequency_eV": 3.02, "resistivity_times_mean_free_path_along_best_axis_1e-16_ohm_m2": 17.8, "resistivity_times_mean_free_path_along_worst_axis_1e-16_ohm_m2": 56.5, "spin_polarisation_of_current_percent": -20}, "ground_state": {"method": "r²SCAN", "program": "dft", "energy_above_hull_meV_per_atom": 112, "magnetic_order": "ferromagnetic", "kind_of_order_is_decided_in_this_method": false}, "notes_on_the_results": {"notes": ["The plasma frequency is 3.02 eV along c, 2.55 along a and 1.74 along b, with a root mean square of 2.50.", "The resistivity times λ is 17.8 × 10⁻¹⁶ Ω m² along c, 28.3 along a and 56.5 along b, with a harmonic mean of 27.5.", "The mean plasma frequency is 1.58 eV for the majority spin and 1.93 eV for the minority spin, which add in squares. In these sums the two spins have 0.11 and 0.33 states per eV and atom, with root-mean-square velocities of 3.86 and 2.78 × 10⁵ m/s. With one relaxation time, the current's spin polarisation is 20%, in favour of the minority spin.", "The remaining notes are on the crystal's structure and ground state.", "The magnetic order is undecided, since the lowest states are too close to rank with confidence. DFT often gives a metal weak moments that the real one lacks, so this one's may not be real."]}, "run_times": {"this_property": ["r²SCAN single point with band energies, 3 runs (8 atoms, 640 k-points, spin-polarised): from 20 s (bands at 108 k-points) to 29 s (bands at 320 k-points) on 16 vCPUs (AMD EPYC), summing to 69 s.", "BoltzTraP2, band interpolation and Boltzmann transport, 2 runs (8 atoms): 5 s (9 bands, 265 irreducible k-points) and 6 s (8 bands, 108 irreducible k-points) on 4 vCPUs (AMD EPYC).", "Together these used 19 vCPU-minutes."]}}